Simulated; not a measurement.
{"series": "The ideal strength of D0₂₂ crystals in tension along [1 0 1]", "what_changes": "the crystal", "about": "These values are gathered from the members' own records, and the series may have further members that aren't given here. A pair of members is compared in the methods that have both. The methods disagree on it if two put it in opposite orders, each by more than any stated margin, and it's otherwise too close to tell if one is within that margin. Signs are counted likewise. A percentage is null where the mean size is within the margin. Agreement between methods doesn't show that they're right.", "quantities": [{"quantity": "the peak stress, in GPa", "methods_and_checks": ["The ideal strength is the first peak of the true stress against the engineering strain, along a path that keeps the cell's periodicity and the symmetry that the load leaves. It is an upper bound for a crystal with no defects, and real ones usually fail far below it. Each functional followed its own path in VASP 6.6.1 (a patched build). On the cases calculated so far, the main method missed its check against published measurements, most of them taken from abstracts or at second hand: the limit in tension should be at least the strength of the best whiskers, nanowires and sheets, and was 2.4 times that at the median of 31 axes. But it was over 10% below in 5, mostly fcc metals along [1 1 0], whose measurements are themselves doubtful. Over all, the order was right in 84% of the pairs whose measurements differ by over 30%."], "members": [{"member": "D0₂₂ NbAl3", "r2SCAN": 23.0, "PBEsol": 21.1, "RPBE": 19.3}, {"member": "D0₂₂ TaAl3", "r2SCAN": 21.2, "PBEsol": 19.2, "RPBE": 17.4}], "agreement": {"margin": 0.2, "all methods": {"on_each_member's_sign": {"agree": 2, "disagree": 0}, "on_each_pair's_order": {"agree": 1, "disagree": 0}}, "PBEsol against r2SCAN": {"on_each_member's_sign": {"agree": 2, "disagree": 0}, "on_each_pair's_order": {"agree": 1, "disagree": 0}, "mean_difference": -1.95, "mean_absolute_difference_as_percent_of_the_mean_size": 8.8, "mean_absolute_difference_in_changes_between_members_as_percent_of_their_mean_size": 5.6}, "RPBE against r2SCAN": {"on_each_member's_sign": {"agree": 2, "disagree": 0}, "on_each_pair's_order": {"agree": 1, "disagree": 0}, "mean_difference": -3.75, "mean_absolute_difference_as_percent_of_the_mean_size": 17.0, "mean_absolute_difference_in_changes_between_members_as_percent_of_their_mean_size": 5.6}}}, {"quantity": "the strain at the peak, in per cent", "methods_and_checks": ["The ideal strength is the first peak of the true stress against the engineering strain, along a path that keeps the cell's periodicity and the symmetry that the load leaves. It is an upper bound for a crystal with no defects, and real ones usually fail far below it. Each functional followed its own path in VASP 6.6.1 (a patched build). On the cases calculated so far, the main method missed its check against published measurements, most of them taken from abstracts or at second hand: the limit in tension should be at least the strength of the best whiskers, nanowires and sheets, and was 2.4 times that at the median of 31 axes. But it was over 10% below in 5, mostly fcc metals along [1 1 0], whose measurements are themselves doubtful. Over all, the order was right in 84% of the pairs whose measurements differ by over 30%."], "members": [{"member": "D0₂₂ NbAl3", "r2SCAN": 17.5, "PBEsol": 16.5, "RPBE": 16.5}, {"member": "D0₂₂ TaAl3", "r2SCAN": 15.0, "PBEsol": 15.0, "RPBE": 15.0}], "agreement": {"margin": 2.0, "all methods": {"on_each_member's_sign": {"agree": 2, "disagree": 0}, "on_each_pair's_order": {"agree": 0, "disagree": 0, "too_close_to_tell": 1}}, "PBEsol against r2SCAN": {"on_each_member's_sign": {"agree": 2, "disagree": 0}, "on_each_pair's_order": {"agree": 0, "disagree": 0, "too_close_to_tell": 1}, "mean_difference": -0.5, "mean_absolute_difference_as_percent_of_the_mean_size": 3.1, "mean_absolute_difference_in_changes_between_members_as_percent_of_their_mean_size": 40.0}, "RPBE against r2SCAN": {"on_each_member's_sign": {"agree": 2, "disagree": 0}, "on_each_pair's_order": {"agree": 0, "disagree": 0, "too_close_to_tell": 1}, "mean_difference": -0.5, "mean_absolute_difference_as_percent_of_the_mean_size": 3.1, "mean_absolute_difference_in_changes_between_members_as_percent_of_their_mean_size": 40.0}}}]}